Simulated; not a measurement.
{"series": "Guests on sites of Ga at the I1 stacking fault on (0 0 0 1) in wurtzite GaN", "what_changes": "the guest", "about": "These values are gathered from the members' own records, and the series may have further members that aren't given here. A pair of members is compared in the methods that have both. The methods disagree on it if two put it in opposite orders, each by more than any stated margin, and it's otherwise too close to tell if one is within that margin. Signs are counted likewise. A percentage is null where the mean size is within the margin. Agreement between methods doesn't show that they're right.", "quantities": [{"quantity": "the segregation energy on the site nearest the fault's middle, in eV", "methods_and_checks": [{"for": ["Be on a site of Ga, at a charge of −1", "Mg on a site of Ga, at a charge of −1", "Ca on a site of Ga, at a charge of −1", "Mn on a site of Ga, at a charge of −1", "Zn on a site of Ga, at a charge of −1", "Cd on a site of Ga, at a charge of −1"], "about": "Each energy is against a site far from the fault, and is negative where the fault binds the guest. The fault is polar: in r²SCAN an electron's potential energy steps by −0.092 eV across it, as the height rises towards the cation face. So a negative guest lies 0.092 eV higher anywhere below the fault, until free carriers screen the step. Its energies are shifted to count from the crystal on the other side, with the repeated cell's own field taken out. Every method takes r²SCAN's step, so they agree more than they otherwise would. r²SCAN relaxed a member in the DFT code, with plane waves and PAW, and any other functional is a single point on that structure, scaled to its own volume but for HSE06 and TASK. No segregation energy has been checked against a measurement."}, {"for": ["B on a site of Ga, neutral", "Al on a site of Ga, neutral", "Sc on a site of Ga, neutral", "Fe on a site of Ga, neutral", "As on a site of Ga, neutral", "Y on a site of Ga, neutral", "In on a site of Ga, neutral", "Sb on a site of Ga, neutral"], "about": "Each energy is against a site far from the fault, and is negative where the fault binds the guest. r²SCAN relaxed a member in the DFT code, with plane waves and PAW, and any other functional is a single point on that structure, scaled to its own volume but for HSE06 and TASK. No segregation energy has been checked against a measurement."}, {"for": ["Si on a site of Ga, at a charge of +1", "Ti on a site of Ga, at a charge of +1", "Ge on a site of Ga, at a charge of +1", "Zr on a site of Ga, at a charge of +1", "Sn on a site of Ga, at a charge of +1"], "about": "Each energy is against a site far from the fault, and is negative where the fault binds the guest. The fault is polar: in r²SCAN an electron's potential energy steps by −0.092 eV across it, as the height rises towards the cation face. So a positive guest lies 0.092 eV higher anywhere above the fault, until free carriers screen the step. Its energies are shifted to count from the crystal on the other side, with the repeated cell's own field taken out. Every method takes r²SCAN's step, so they agree more than they otherwise would. r²SCAN relaxed a member in the DFT code, with plane waves and PAW, and any other functional is a single point on that structure, scaled to its own volume but for HSE06 and TASK. No segregation energy has been checked against a measurement."}], "members": [{"member": "Be on a site of Ga, at a charge of −1", "r2SCAN": 0.081, "HSE06": 0.086, "PBEsol": 0.077}, {"member": "B on a site of Ga, neutral", "r2SCAN": -0.012, "HSE06": -0.004, "PBEsol": -0.016}, {"member": "Mg on a site of Ga, at a charge of −1", "r2SCAN": 0.085, "HSE06": 0.085, "PBEsol": 0.085}, {"member": "Al on a site of Ga, neutral", "r2SCAN": 0.001, "HSE06": 0.001, "PBEsol": -0.001}, {"member": "Si on a site of Ga, at a charge of +1", "r2SCAN": 0.003, "HSE06": 0.002, "PBEsol": 0.001}, {"member": "Ca on a site of Ga, at a charge of −1", "r2SCAN": 0.077, "HSE06": 0.073, "PBEsol": 0.08}, {"member": "Sc on a site of Ga, neutral", "r2SCAN": 0.01, "HSE06": 0.009, "PBEsol": 0.014}, {"member": "Ti on a site of Ga, at a charge of +1", "r2SCAN": 0.033, "HSE06": 0.031, "PBEsol": 0.038}, {"member": "Mn on a site of Ga, at a charge of −1", "r2SCAN": 0.058, "HSE06": 0.062, "PBEsol": 0.051}, {"member": "Fe on a site of Ga, neutral", "r2SCAN": 0.002, "HSE06": 0.002, "PBEsol": 0.002}, {"member": "Zn on a site of Ga, at a charge of −1", "r2SCAN": 0.074, "HSE06": 0.075, "PBEsol": 0.073}, {"member": "Ge on a site of Ga, at a charge of +1", "r2SCAN": 0.01, "HSE06": 0.009, "PBEsol": 0.011}, {"member": "As on a site of Ga, neutral", "note": "The guest or a neighbour lies off its site at the reference, and some sites have another form or direction, which feels its images differently. In five such cases, the DFT code's r²SCAN energies in a cell with twice the sites differed by 0.01 to 0.04 eV (2 to 28%) at the main site, and by up to 0.09 eV at others.", "r2SCAN": -0.072, "HSE06": -0.09, "PBEsol": -0.063}, {"member": "Y on a site of Ga, neutral", "r2SCAN": 0.004, "HSE06": -0.001, "PBEsol": 0.009}, {"member": "Zr on a site of Ga, at a charge of +1", "r2SCAN": 0.034, "HSE06": 0.03, "PBEsol": 0.04}, {"member": "Cd on a site of Ga, at a charge of −1", "r2SCAN": 0.062, "HSE06": 0.058, "PBEsol": 0.063}, {"member": "In on a site of Ga, neutral", "r2SCAN": -0.003, "HSE06": -0.007, "PBEsol": -0.001}, {"member": "Sn on a site of Ga, at a charge of +1", "r2SCAN": 0.013, "HSE06": 0.008, "PBEsol": 0.015}, {"member": "Sb on a site of Ga, neutral", "note": "The lowest form found isn't the same at every site, so a lower one may have been missed at some.", "r2SCAN": -0.076, "HSE06": -0.144, "PBEsol": -0.003}], "agreement": {"margin": 0.01, "all methods": {"on_each_member's_sign": {"agree": 9, "disagree": 0, "too_close_to_tell": 10}, "on_each_pair's_order": {"agree": 126, "disagree": 2, "too_close_to_tell": 43}}, "HSE06 against r2SCAN": {"on_each_member's_sign": {"agree": 10, "disagree": 0, "too_close_to_tell": 9}, "on_each_pair's_order": {"agree": 132, "disagree": 0, "too_close_to_tell": 39}, "mean_difference": -0.00521, "mean_absolute_difference_as_percent_of_the_mean_size": 19.0, "mean_absolute_difference_in_changes_between_members_as_percent_of_their_mean_size": 23.0}, "PBEsol against r2SCAN": {"on_each_member's_sign": {"agree": 11, "disagree": 0, "too_close_to_tell": 8}, "on_each_pair's_order": {"agree": 133, "disagree": 1, "too_close_to_tell": 37}, "mean_difference": 0.00479, "mean_absolute_difference_as_percent_of_the_mean_size": 18.5, "mean_absolute_difference_in_changes_between_members_as_percent_of_their_mean_size": 22.6}}}, {"quantity": "the segregation energy on the next site, 1.6 Å from the fault's middle, in eV", "methods_and_checks": [{"for": ["Be on a site of Ga, at a charge of −1", "Mg on a site of Ga, at a charge of −1", "Ca on a site of Ga, at a charge of −1", "Mn on a site of Ga, at a charge of −1", "Zn on a site of Ga, at a charge of −1", "Cd on a site of Ga, at a charge of −1"], "about": "Each energy is against a site far from the fault, and is negative where the fault binds the guest. The fault is polar: in r²SCAN an electron's potential energy steps by −0.092 eV across it, as the height rises towards the cation face. So a negative guest lies 0.092 eV higher anywhere below the fault, until free carriers screen the step. Its energies are shifted to count from the crystal on the other side, with the repeated cell's own field taken out. Every method takes r²SCAN's step, so they agree more than they otherwise would. r²SCAN relaxed a member in the DFT code, with plane waves and PAW, and any other functional is a single point on that structure, scaled to its own volume but for HSE06 and TASK. No segregation energy has been checked against a measurement."}, {"for": ["B on a site of Ga, neutral", "Al on a site of Ga, neutral", "Sc on a site of Ga, neutral", "Fe on a site of Ga, neutral", "As on a site of Ga, neutral", "Y on a site of Ga, neutral", "In on a site of Ga, neutral", "Sb on a site of Ga, neutral"], "about": "Each energy is against a site far from the fault, and is negative where the fault binds the guest. r²SCAN relaxed a member in the DFT code, with plane waves and PAW, and any other functional is a single point on that structure, scaled to its own volume but for HSE06 and TASK. No segregation energy has been checked against a measurement."}, {"for": ["Si on a site of Ga, at a charge of +1", "Ti on a site of Ga, at a charge of +1", "Ge on a site of Ga, at a charge of +1", "Zr on a site of Ga, at a charge of +1", "Sn on a site of Ga, at a charge of +1"], "about": "Each energy is against a site far from the fault, and is negative where the fault binds the guest. The fault is polar: in r²SCAN an electron's potential energy steps by −0.092 eV across it, as the height rises towards the cation face. So a positive guest lies 0.092 eV higher anywhere above the fault, until free carriers screen the step. Its energies are shifted to count from the crystal on the other side, with the repeated cell's own field taken out. Every method takes r²SCAN's step, so they agree more than they otherwise would. r²SCAN relaxed a member in the DFT code, with plane waves and PAW, and any other functional is a single point on that structure, scaled to its own volume but for HSE06 and TASK. No segregation energy has been checked against a measurement."}], "members": [{"member": "Be on a site of Ga, at a charge of −1", "r2SCAN": 0.006, "HSE06": 0.007, "PBEsol": 0.008}, {"member": "B on a site of Ga, neutral", "r2SCAN": 0.003, "HSE06": 0.006, "PBEsol": 0.004}, {"member": "Mg on a site of Ga, at a charge of −1", "r2SCAN": 0.055, "HSE06": 0.051, "PBEsol": 0.053}, {"member": "Al on a site of Ga, neutral", "r2SCAN": 0.015, "HSE06": 0.016, "PBEsol": 0.015}, {"member": "Si on a site of Ga, at a charge of +1", "r2SCAN": 0.085, "HSE06": 0.087, "PBEsol": 0.085}, {"member": "Ca on a site of Ga, at a charge of −1", "r2SCAN": 0.17, "HSE06": 0.156, "PBEsol": 0.16}, {"member": "Sc on a site of Ga, neutral", "r2SCAN": 0.094, "HSE06": 0.089, "PBEsol": 0.085}, {"member": "Ti on a site of Ga, at a charge of +1", "r2SCAN": 0.123, "HSE06": 0.12, "PBEsol": 0.117}, {"member": "Mn on a site of Ga, at a charge of −1", "r2SCAN": -0.003, "HSE06": 0.007, "PBEsol": -0.02}, {"member": "Fe on a site of Ga, neutral", "r2SCAN": -0.005, "HSE06": 0.001, "PBEsol": -0.017}, {"member": "Zn on a site of Ga, at a charge of −1", "r2SCAN": 0.002, "HSE06": 0.002, "PBEsol": 0.001}, {"member": "Ge on a site of Ga, at a charge of +1", "r2SCAN": 0.083, "HSE06": 0.085, "PBEsol": 0.083}, {"member": "As on a site of Ga, neutral", "note": "The guest or a neighbour lies off its site at the reference, and some sites have another form or direction, which feels its images differently. In five such cases, the DFT code's r²SCAN energies in a cell with twice the sites differed by 0.01 to 0.04 eV (2 to 28%) at the main site, and by up to 0.09 eV at others.", "r2SCAN": -0.018, "HSE06": -0.024, "PBEsol": -0.007}, {"member": "Y on a site of Ga, neutral", "r2SCAN": 0.161, "HSE06": 0.152, "PBEsol": 0.149}, {"member": "Zr on a site of Ga, at a charge of +1", "r2SCAN": 0.2, "HSE06": 0.196, "PBEsol": 0.189}, {"member": "Cd on a site of Ga, at a charge of −1", "r2SCAN": 0.02, "HSE06": 0.013, "PBEsol": 0.015}, {"member": "In on a site of Ga, neutral", "r2SCAN": 0.011, "HSE06": 0.006, "PBEsol": 0.008}, {"member": "Sn on a site of Ga, at a charge of +1", "r2SCAN": 0.095, "HSE06": 0.094, "PBEsol": 0.094}, {"member": "Sb on a site of Ga, neutral", "note": "The lowest form found isn't the same at every site, so a lower one may have been missed at some.", "r2SCAN": -0.002, "HSE06": -0.06, "PBEsol": 0.072}], "agreement": {"margin": 0.01, "all methods": {"on_each_member's_sign": {"agree": 11, "disagree": 1, "too_close_to_tell": 7}, "on_each_pair's_order": {"agree": 127, "disagree": 11, "too_close_to_tell": 33}}, "HSE06 against r2SCAN": {"on_each_member's_sign": {"agree": 12, "disagree": 0, "too_close_to_tell": 7}, "on_each_pair's_order": {"agree": 134, "disagree": 1, "too_close_to_tell": 36}, "mean_difference": -0.00479, "mean_absolute_difference_as_percent_of_the_mean_size": 12.3, "mean_absolute_difference_in_changes_between_members_as_percent_of_their_mean_size": 15.4}, "PBEsol against r2SCAN": {"on_each_member's_sign": {"agree": 11, "disagree": 0, "too_close_to_tell": 8}, "on_each_pair's_order": {"agree": 136, "disagree": 5, "too_close_to_tell": 30}, "mean_difference": -5.26e-05, "mean_absolute_difference_as_percent_of_the_mean_size": 15.4, "mean_absolute_difference_in_changes_between_members_as_percent_of_their_mean_size": 19.8}}}]}